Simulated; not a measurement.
{"formula": "Ti11Sb5", "space_group": "I422", "property": "orbital make-up of the electronic states", "method": {"name": "r²SCAN, with Löwdin's projections of the states", "program": "our DFT code", "known_error": "In our tests on 61 crystals, our DFT code and VASP agreed within 0.05 eV on a centre and 1 point on a share nine times in ten, but another choice of orbitals often changes a share by 10 to 60% of itself, and typically moves a centre by 0.1 eV, or by 0.3 for an early metal's d and 0.7 for a metal's p."}, "notes": ["Our DFT code projects the states on free atoms' orbitals, made orthogonal by Löwdin's method, and our own script averages over energy, so counts and shares are approximate.", "A shell's centre is the mean energy of the middle 80% of its filled states, over all its element's atoms, and its marks are the means around their 10% and 90% points. Its count includes its share of the bonds, so a formally empty shell has one too.", "Energies are from the Fermi level, and states are counted down to −17 eV. A shell may have gaps between its marks, so its centre is a mean and needn't be a level. Weight in a distant band can pull a mark far out, and the centre too.", "Densities of states are of both spins, and are converged to about 5%, except beside narrow peaks and in dips. Those at the Fermi level are averaged over about 0.1 eV, so beside a steep edge they take in its tail.", "The rest of the states lies in shells that aren't named, such as most elements' outer s, or in no orbital, as between the atoms. Most metals' empty p shells aren't projected on, so their neighbours' counts and shares take in part of that weight.", "These states are calculated without spin–orbit coupling, which would split Sb 5p."], "structure": {"cell": {"a": 10.51, "c": 5.332}, "sites": [["Ti", "2a", 0, 0, 0], ["Ti", "4c", 0, 0.5, 0], ["Ti", "16k", 0.0771, 0.2225, 0.7654], ["Sb", "2b", 0, 0, 0.5], ["Sb", "8j", 0.3372, 0.8372, 0.25]], "relaxed_in": "r²SCAN", "starting_structure": "a guess, made by putting other elements into another crystal's structure, and relaxing or resizing it with learned potentials"}, "values": {"filled_shells": {"Ti 3d": {"electrons_per_atom": 3.0, "centre_eV": -1.34, "lower_mark_eV": -4.2, "upper_mark_eV": -0.2}, "Sb 5s": {"electrons_per_atom": 1.5, "centre_eV": -10.41, "lower_mark_eV": -11.2, "upper_mark_eV": -8.2}, "Sb 5p": {"electrons_per_atom": 3.8, "centre_eV": -3.81, "lower_mark_eV": -5.5, "upper_mark_eV": -2.2}}, "states_at_the_fermi_level_per_eV_per_atom": 0.9, "mean_states_per_eV_per_atom_in_ranges_from_the_fermi_level": {"−1.5 to 0 eV": 1.07, "−0.3 to 0 eV": 0.96, "0 to 0.3 eV": 0.86, "0 to 1.5 eV": 0.98}, "shares_at_the_fermi_level_percent": {"Ti 3d": 90, "Sb 5p": 3, "the rest": 7}, "states_at_the_fermi_level_per_eV_per_atom_of_its_element": {"Ti 3d": 1.17, "Sb 5s": 0.008, "Sb 5p": 0.075}}, "ground_state": {"method": "r²SCAN", "program": "our DFT code", "energy_above_hull_meV_per_atom": 20, "magnetic_order": "none"}, "notes_on_the_results": {"notes": ["Within 1.5 eV of the Fermi level the density of states, per eV and atom and averaged over about 0.1 eV, is highest (1.52) at −0.40 eV. It stays above half of that from −1.03 to +0.28 eV. Within 1.5 eV of the Fermi level it is lowest (0.56) at the lower end of that range."]}, "run_times": {"this_property": ["Our DFT code, r²SCAN single point with density of states (16 atoms, 8×8×8 k-mesh, 14×14×14 k-mesh for the density of states): 2.0 min on 16 vCPUs (AMD EPYC)."]}}